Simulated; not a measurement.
{"formula": "TlGdP2S6", "space_group": "P2_1", "property": "effective masses", "method": {"name": "r²SCAN+rVV10 without spin–orbit coupling or phonons, as the bare bands' conductivity masses, averaged over each edge's carriers at 300 K", "program": "The DFT code and BoltzTraP2 26.3.1"}, "notes": ["A carrier's mass is the harmonic mean over directions.", "The distance to the next band is the least at one k-point, among the states within 0.1 eV of the edge.", "A density-of-states mass is that of one band with both spins which would hold as many carriers.", "Spin–orbit coupling on its heavy atoms can change the masses markedly.", "The moments are held in their order, which a real crystal may have lost at 300 K. Another order, even of nearly the same energy, can halve or double a heavy mass.", "Values are capped at 50 mₑ. A heavier mass is only rough, and the interpolation's noise can make it far too light.", "Coordinates of k are in the reciprocal axes of the conventional cell.", "The remaining notes are on the crystal's structure and ground state.", "The gap in r²SCAN+rVV10 is typically 20 to 30% too narrow, by our tests.", "With spin–orbit coupling a gap in r²SCAN+rVV10 is usually too narrow, so it needn't be nearer the real one than the gap without.", "r²SCAN+rVV10 can choose the wrong magnetic order, or give one to a crystal that really has none."], "caution": "Some of these results are doubtful; see the notes after them.", "values": {"electron_mass_mₑ": "over 50", "electron_masses_by_direction_mₑ": {"along b": 32, "along a": "over 50", "normal to the ab plane": "over 50"}, "electron_density_of_states_mass_mₑ": 16, "effective_density_of_conduction_states_at_300_K_per_cm3": 1.7e+21, "conduction_bottom_at": "near k = (0.2, 0, 0.11)", "distance_to_the_next_conduction_band_of_its_spin_eV": 0.0, "distance_to_the_conduction_bottom_of_the_other_spin_eV": 0.1, "hole_mass_mₑ": 1.2, "hole_masses_by_direction_mₑ": {"along a": 0.53, "along b": 2.5, "normal to the ab plane": 8.8}, "hole_density_of_states_mass_mₑ": 1.6, "effective_density_of_valence_states_at_300_K_per_cm3": 5.2e+19, "valence_top_at": "zone-boundary point k = (0.5, 0, −0.5)", "distance_to_the_next_valence_band_of_its_spin_eV": 0.16, "distance_to_the_valence_top_of_the_other_spin_eV": 0.02}, "structure": {"cell": {"a": 6.477, "b": 7.298, "c": 9.877, "beta": 91.76}, "sites": [["Tl", "2a", 0.1869, 0, -0.0042], ["Gd", "2a", 0.2878, 0.775, 0.4979], ["P", "2a", 0.1778, 0.2828, 0.3269], ["P", "2a", 0.3068, 0.5103, 0.2052], ["S", "2a", 0.0997, 0.7114, 0.2327], ["S", "2a", 0.0918, 0.6944, 0.7535], ["S", "2a", 0.1332, 0.401, 0.5122], ["S", "2a", 0.3409, 0.4237, 0.0178], ["S", "2a", 0.4082, 0.0899, 0.3316], ["S", "2a", 0.4366, 0.0803, 0.6768]], "relaxed_in": "r²SCAN+rVV10", "starting_structure": "a guess, made by putting other elements into another crystal's structure, and relaxing or resizing it with learned potentials"}, "ground_state": {"method": "r²SCAN+rVV10", "program": "dft", "energy_above_hull_meV_per_atom": 0, "magnetic_order": "ferromagnetic", "kind_of_order_is_decided_in_this_method": false}, "notes_on_the_results": {"notes": ["Electrons, whose edge lies at a point near k = (0.2, 0, 0.11): 31.6 mₑ along b, 62 along a and 510 normal to the ab plane, with a harmonic mean of 61. Their density-of-states mass, that of one band with both spins which would hold as many carriers as all their valleys do, is 16.3 mₑ. At the edge's own wavevector, the next band of its spin lies 0.03 eV higher. Among the states within 0.1 eV of the edge, that vertical distance falls to zero. The other spin's edge lies about 0.10 eV higher.", "HSE06 puts the conduction bottom at Γ, so the electrons' masses may differ from these.", "The conduction bottom is probably gadolinium's empty 4f level, as it chiefly was in 161 of the 162 similar crystals with such heavy electrons whose edges we analysed. The electrons' masses then depend strongly on where that level falls, and in one repeat a second code's was nearly three times as heavy.", "The remaining notes are on the crystal's structure and ground state.", "The magnetic order is undecided, since the lowest states are too close to rank with confidence."], "on_the_method": {"known_error": "We have no test on magnets or on bands as narrow as its electrons', whose masses depend strongly on the functional, and whose real carriers often hop as small polarons."}}, "run_times": {"this_property": ["r²SCAN+rVV10 single point with band energies, 6 runs (20 atoms, 100 k-points, spin-polarised): from 18 s (bands at 1 k-point) to 2.3 min (bands at 254 k-points) on 16 vCPUs, summing to 8.0 min.", "BoltzTraP2, band interpolation and Boltzmann transport (20 atoms, 20 bands, 504 irreducible k-points): 8 s on 4 vCPUs (AMD EPYC).", "Together these used 2.1 vCPU-hours."]}}